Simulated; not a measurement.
{"subject": "Diffusion of O along the Σ9 (221)[1-10] symmetric tilt boundary of Mo (bcc)", "series": ["Solutes and the host's own atoms diffusing along the Σ9 (221)[1-10] symmetric tilt boundary of Mo (bcc), in which the moving element changes", "Diffusion of O along grain boundaries of Mo (bcc), in which the boundary changes", "Diffusion of O along the Σ9 (221)[1-10] symmetric tilt boundary of metals, in which the host changes"], "method": "Plane-wave PAW r²SCAN, at a cutoff of 540 eV, with no spin–orbit coupling, zero-point energy, tunnelling or entropy. The periodic cell has 144 sites and one defect, 9.5 Å from its images. Its size is fixed, as are the atoms at its second boundary, 12.9 Å away. The perfect crystal's cell has 128 sites, and meshes that are about as dense. A learned potential proposed the defect's forms and the hops between them, some of several atoms at once, within about 4.5 Å of the boundary. An optimiser of ours then relaxed on r²SCAN's forces the forms that might be lowest, and the forms and saddles of the lowest routes, aiming at 0.03 eV/Å, on 4 k-points and with a Gaussian smearing of 0.25 eV. Those runs had no spin. Hops in which atoms pass from site to site in a ring round the cell were left out. Each relaxed hop was traced from end to end, in steps that move no atom by more than about 1 Å, so a short one may have no points but its ends and its top. No frequencies were calculated. Each energy is a single point on 26 k-points, with a search for lower electronic states, extrapolated from a smearing of 0.15 eV. There the program solves a few k-points and interpolates to the rest, and the search's trials take a coarser mesh. The other methods are such single points on r²SCAN's deciding structures, on 26 k-points, scaled to their own volume of Mo: PBEsol (510 eV, lengths × 0.9932) and RPBE (510 eV, lengths × 1.008). Lengths, charges and moments are r²SCAN's. A route is a chain of hops that carries O on without end, at least partly along the named direction, and its migration barrier is its highest point over that defect's lowest form. Each activation energy counts from the lowest state in its own cell, so where the boundary binds the mover it can have a higher one than the crystal and still carry more. An activation energy adds the cost of forming that defect from the lowest state of O in the same cell, with the host's atoms taken from or given to the perfect crystal. O was made to travel only as an interstitial.", "known_errors": "In random cases without a gap, a second search, twice as hard and on another potential, changed the easiest direction's value by 0.03 eV on average (2% of the mean value), and by over 0.1 eV in 4 of 32, and the other direction's by 0.02 eV on average (1% of the mean value), and by over 0.1 eV in 3 of 32. In tests, mostly of metals' grain boundaries, a new search in a cell of about twice the area changed the easiest direction's value by 0.15 eV on average (8% of the mean value), and by over 0.1 eV in 7 of 12, and the other direction's by 0.13 eV on average (6% of the mean value), and by over 0.1 eV in 3 of 11. One ordered boundary or interface at 0 K isn't a real one, which is more disordered and has many routes.", "lab_check": "This sort missed its lab check, of activation energies in metals. Differences between guests in one metal were off by 0.41 eV, or 148% of their measured size. Differences between metals' self-diffusion were off by 0.50 eV, or 54% of their measured size. Most guests' measurements are of the triple product, which includes segregation, and were compared with the route's top over the guest in the perfect crystal. The median of three of our higher-energy boundaries stood for a polycrystal. Each was taken in its easiest direction, though a real polycrystal needs the harder ones too.", "clean_boundary": {"method": "r²SCAN", "crystal": "bcc", "sigma": 9, "disorientation_deg": 38.94, "energy_J_m2": 2.258, "excess_volume_A": 0.25, "work_of_separation_J_m2": 4.32, "roomiest_hole_radius_A": 2.11, "roomiest_hole_radius_in_the_bulk_A": 1.76, "repeat_in_coincidence_cells": 1, "found_by": "A search of 2,427 trials on interatomic potentials, ranked by the learned PET-MAD, varied the grains' slide, the boundary's number of atoms and its repeat, at the crystal's composition. r²SCAN relaxed the lowest candidates, and this is the lowest of those that ended soundly, or the simplest that ties with it. Another form lies within 3% of its energy."}, "doubts": ["Some of these results are doubtful; see the notes after them."], "in_the_perfect_crystal": [{"defect": "O on a site", "searched": {"PET-MAD": {"starts": 5, "forms": 1}, "r²SCAN": {"forms": 1}}, "forms": [{"form": "A", "O": {"neighbours_A": {"Mo": [2.03, 2.18, 2.19, 2.19, 2.19]}, "next_atom_beyond_those_A": 3.43, "Voronoi_volume_A3": 13.4, "from_the_nearest_Mo_site_A": 1.3, "Bader_charge_e": -1.2}, "over_the_lowest_form_eV": {"r²SCAN": 0.0}}], "lowest_form_over_the_lowest_state_of_O_here_eV": {"r²SCAN": 0.33, "PBEsol": 0.28, "RPBE": 0.25}}, {"defect": "O as an interstitial", "searched": {"PET-MAD": {"starts": 22, "forms": 2, "paths": 24}, "r²SCAN": {"forms": 1, "paths": 1, "further_tops_looked_at": 3}}, "forms": [{"form": "A", "O": {"neighbours_A": {"Mo": [1.93, 1.93, 2.19, 2.22, 2.27, 2.31]}, "next_atom_beyond_those_A": 3.49, "Voronoi_volume_A3": 9.8, "Bader_charge_e": -1.29}, "over_the_lowest_form_eV": {"r²SCAN": 0.02}}], "lowest_form_over_the_lowest_state_of_O_here_eV": {"r²SCAN": 0.0, "PBEsol": 0.0, "RPBE": 0.0}, "main_hops": [{"hop": 1, "between_forms": ["A", "A"], "atoms_that_move_A": [["O", 1.63]], "O_at_the_top": {"neighbours_A": {"Mo": [1.95, 1.96, 1.97, 1.97]}, "next_atom_beyond_those_A": 2.86, "Voronoi_volume_A3": 10.2, "Bader_charge_e": -1.24}, "top_over_its_two_ends_eV": {"r²SCAN": [-0.02, -0.02]}, "top_over_the_lowest_form_eV": {"r²SCAN": 0.0}}], "lowest_route_in_any_direction": {"hops_in_a_repeat": 2, "repeat_A": 3.15, "highest_hop": 1, "migration_barrier_eV": {"r²SCAN": 0.02, "PBEsol": 0.07, "RPBE": 0.1}}}], "at_the_boundary": [{"defect": "O on a site", "searched": {"PET-MAD": {"starts": 33, "forms": 15}, "r²SCAN": {"forms": 2}}, "forms": [{"form": "A", "O": {"height_A": 0.53, "neighbours_A": {"Mo": [2.05, 2.12, 2.13, 2.22, 2.22]}, "next_atom_beyond_those_A": 3.42, "Voronoi_volume_A3": 12.6, "from_the_nearest_Mo_site_A": 1.25, "Bader_charge_e": -1.23}, "over_the_lowest_form_eV": {"r²SCAN": 0.0}}], "lowest_form_over_the_lowest_state_of_O_here_eV": {"r²SCAN": 0.38, "PBEsol": 0.44, "RPBE": 0.37}}, {"defect": "O as an interstitial", "searched": {"PET-MAD": {"starts": 123, "forms": 61, "paths": 1322}, "r²SCAN": {"forms": 17, "paths": 13, "further_tops_looked_at": 13}}, "forms": [{"form": "A", "O": {"height_A": 0.72, "neighbours_A": {"Mo": [2.04, 2.1, 2.1, 2.13, 2.13]}, "next_atom_beyond_those_A": 3.35, "Voronoi_volume_A3": 11.8, "Bader_charge_e": -1.23}, "over_the_lowest_form_eV": {"r²SCAN": 0.0}}, {"form": "B", "O": {"height_A": 1.77, "neighbours_A": {"Mo": [2.07, 2.11, 2.11, 2.15, 2.15]}, "next_atom_beyond_those_A": 3.33, "Voronoi_volume_A3": 12.0, "Bader_charge_e": -1.23}, "host_atoms_well_off_their_sites": 1, "over_the_lowest_form_eV": {"r²SCAN": 0.04}}, {"form": "C", "O": {"height_A": 0.7, "neighbours_A": {"Mo": [2.05, 2.1, 2.11, 2.14, 2.15]}, "next_atom_beyond_those_A": 3.34, "Voronoi_volume_A3": 11.9, "Bader_charge_e": -1.23}, "host_atoms_well_off_their_sites": 1, "over_the_lowest_form_eV": {"r²SCAN": 0.06}}, {"form": "D", "O": {"height_A": 0.89, "neighbours_A": {"Mo": [2.1, 2.14, 2.22, 2.23, 2.26, 2.27]}, "next_atom_beyond_those_A": 3.09, "Voronoi_volume_A3": 11.2, "Bader_charge_e": -1.26}, "over_the_lowest_form_eV": {"r²SCAN": 0.41}}, {"form": "E", "O": {"height_A": 0.81, "neighbours_A": {"Mo": [2.02, 2.04, 2.08, 2.08, 2.1]}, "next_atom_beyond_those_A": 3.17, "Voronoi_volume_A3": 11.0, "Bader_charge_e": -1.26}, "over_the_lowest_form_eV": {"r²SCAN": 0.76}}, {"form": "F", "O": {"height_A": 1.86, "neighbours_A": {"Mo": [2.03, 2.05, 2.11, 2.18, 2.19]}, "next_atom_beyond_those_A": 2.89, "Voronoi_volume_A3": 11.1, "Bader_charge_e": -1.24}, "over_the_lowest_form_eV": {"r²SCAN": 1.14}}, {"form": "G", "O": {"height_A": 2.1, "neighbours_A": {"Mo": [2.03, 2.05, 2.09, 2.18, 2.25, 2.48]}, "next_atom_beyond_those_A": 3.26, "Voronoi_volume_A3": 10.7, "Bader_charge_e": -1.26}, "host_atoms_well_off_their_sites": 1, "over_the_lowest_form_eV": {"r²SCAN": 1.14}}, {"form": "H", "O": {"height_A": 1.58, "neighbours_A": {"Mo": [2.04, 2.06, 2.12, 2.15, 2.26]}, "next_atom_beyond_those_A": 3.27, "Voronoi_volume_A3": 12.3, "Bader_charge_e": -1.24}, "host_atoms_well_off_their_sites": 1, "over_the_lowest_form_eV": {"r²SCAN": 1.38}}], "lowest_form_over_the_lowest_state_of_O_here_eV": {"r²SCAN": 0.0, "PBEsol": 0.0, "RPBE": 0.0}, "main_hops": [{"hop": 1, "between_forms": ["A", "D"], "atoms_that_move_A": [["O", 1.69]], "O_at_the_top": {"height_A": 0.8, "neighbours_A": {"Mo": [2.02, 2.05, 2.05]}, "next_atom_beyond_those_A": 2.55, "Voronoi_volume_A3": 12.3, "Bader_charge_e": -1.19}, "top_over_its_two_ends_eV": {"r²SCAN": [1.17, 0.76]}, "top_over_the_lowest_form_eV": {"r²SCAN": 1.17}}, {"hop": 2, "between_forms": ["D", "E"], "atoms_that_move_A": [["O", 1.94]], "O_at_the_top": {"height_A": 0.67, "neighbours_A": {"Mo": [1.98, 2.01, 2.08, 2.08]}, "next_atom_beyond_those_A": 2.7, "Voronoi_volume_A3": 11.6, "Bader_charge_e": -1.24}, "top_over_its_two_ends_eV": {"r²SCAN": [0.81, 0.45]}, "top_over_the_lowest_form_eV": {"r²SCAN": 1.21}}, {"hop": 3, "between_forms": ["F", "E"], "atoms_that_move_A": [["O", 1.36]], "O_at_the_top": {"height_A": 1.22, "neighbours_A": {"Mo": [2.02, 2.04, 2.1, 2.19, 2.44]}, "next_atom_beyond_those_A": 2.75, "Voronoi_volume_A3": 11.0, "Bader_charge_e": -1.26}, "top_over_its_two_ends_eV": {"r²SCAN": [0.25, 0.63]}, "top_over_the_lowest_form_eV": {"r²SCAN": 1.39}}, {"hop": 4, "between_forms": ["A", "H"], "atoms_that_move_A": [["O", 1.63], ["Mo", 1.04]], "O_at_the_top": {"height_A": 1.25, "neighbours_A": {"Mo": [2.06, 2.07, 2.12, 2.32]}, "next_atom_beyond_those_A": 2.58, "Voronoi_volume_A3": 12.6, "Bader_charge_e": -1.23}, "top_over_its_two_ends_eV": {"r²SCAN": [1.62, 0.24]}, "top_over_the_lowest_form_eV": {"r²SCAN": 1.62}}, {"hop": 5, "between_forms": ["H", "G"], "atoms_that_move_A": [["O", 1.42], ["Mo", 0.97], ["Mo", 0.92]], "O_at_the_top": {"height_A": 1.73, "neighbours_A": {"Mo": [1.97, 1.99, 2.0, 2.06]}, "next_atom_beyond_those_A": 2.88, "Voronoi_volume_A3": 11.8, "Bader_charge_e": -1.23}, "top_over_its_two_ends_eV": {"r²SCAN": [0.47, 0.71]}, "top_over_the_lowest_form_eV": {"r²SCAN": 1.85}}, {"hop": 6, "between_forms": ["G", "E"], "atoms_that_move_A": [["O", 2.42]], "O_at_the_top": {"height_A": 2.07, "neighbours_A": {"Mo": [1.99, 2.01, 2.1, 2.35, 2.4]}, "next_atom_beyond_those_A": 3.06, "Voronoi_volume_A3": 11.7, "Bader_charge_e": -1.22}, "top_over_its_two_ends_eV": {"r²SCAN": [0.74, 1.11]}, "top_over_the_lowest_form_eV": {"r²SCAN": 1.87}}], "lowest_route_along_[1-10]": {"hops_in_a_repeat": 6, "repeat_A": {"[1-10]": 4.46, "[11-4]": 0.0}, "highest_hop": 3, "migration_barrier_eV": {"r²SCAN": 1.39, "PBEsol": 1.47, "RPBE": 1.32}}, "lowest_route_along_[11-4]": {"hops_in_a_repeat": 5, "repeat_A": {"[1-10]": 2.23, "[11-4]": 6.68}, "highest_hop": 6, "migration_barrier_eV": {"r²SCAN": 1.87, "PBEsol": 1.96, "RPBE": 1.75}}}], "result": {"in the perfect crystal": {"carried_in_r²SCAN_by": "O as an interstitial", "activation_energy_eV": {"r²SCAN": 0.02, "PBEsol": 0.07, "RPBE": 0.1}}, "along [1-10]": {"carried_in_r²SCAN_by": "O as an interstitial", "activation_energy_eV": {"r²SCAN": 1.39, "PBEsol": 1.47, "RPBE": 1.32}}, "along [11-4]": {"carried_in_r²SCAN_by": "O as an interstitial", "activation_energy_eV": {"r²SCAN": 1.87, "PBEsol": 1.96, "RPBE": 1.75}}, "segregation_energy_eV_negative_if_bound": {"r²SCAN": -2.85, "PBEsol": -2.8, "RPBE": -2.6}, "easiest_top_over_the_lowest_state_in_the_perfect_crystal_eV": {"r²SCAN": -1.46, "PBEsol": -1.33, "RPBE": -1.28}, "easiest_direction_less_the_perfect_crystal_eV": {"r²SCAN": 1.36, "PBEsol": 1.4, "RPBE": 1.22}, "agreement": "The methods agree on the sign. In r²SCAN, PBEsol and RPBE the activation energy is higher along the boundary. They span 0.18 eV, or 13% of the largest.", "with_the_segregation_energy_counted": {"about": "That difference plus the segregation energy is the change in the activation energy of the flux of O, while it's dilute and in equilibrium with the perfect crystal. A strongly bound one soon fills its sites, and then gains less.", "easiest_direction_less_the_perfect_crystal_eV": {"r²SCAN": -1.48, "PBEsol": -1.4, "RPBE": -1.38}, "agreement": "The methods agree on the sign. In r²SCAN, PBEsol and RPBE that flux has a lower activation energy along the boundary. They span 0.10 eV, or 7% of the largest."}, "log10_rates": {"about": "The common logarithm of (kT/h) exp(−E/kT), per second, with that activation energy as E. The prefactor is assumed, and entropies and correlation are left out, so it may be off by a few powers of ten.", "at_100_C": {"easiest direction": {"r²SCAN": -5.9, "PBEsol": -7.0, "RPBE": -4.9, "spread": 2.1}, "perfect crystal": {"r²SCAN": 12.6, "PBEsol": 11.9, "RPBE": 11.5, "spread": 1.1}}, "at_400_C": {"easiest direction": {"r²SCAN": 2.7, "PBEsol": 2.1, "RPBE": 3.3, "spread": 1.2}, "perfect crystal": {"r²SCAN": 13.0, "PBEsol": 12.6, "RPBE": 12.4, "spread": 0.6}}}}, "structures": {"of": "O as an interstitial, at the boundary, relaxed in r²SCAN", "cell_A": [[6.6838, 6.6838, 0.0], [-6.6838, 6.6838, 0.0], [0.0, 0.0, 25.7116]], "boundary_at_z_A": 12.86, "symbols": "Mo Mo Mo Mo Mo Mo Mo Mo Mo Mo Mo Mo Mo Mo Mo Mo Mo Mo Mo Mo Mo Mo Mo Mo Mo Mo Mo Mo Mo Mo Mo Mo Mo Mo Mo Mo Mo Mo Mo Mo Mo Mo Mo Mo Mo Mo Mo Mo Mo Mo Mo Mo Mo Mo Mo Mo Mo Mo Mo Mo Mo Mo Mo Mo Mo Mo Mo Mo Mo Mo Mo Mo Mo Mo Mo Mo Mo Mo Mo Mo Mo Mo Mo Mo Mo Mo Mo Mo Mo Mo Mo Mo Mo Mo Mo Mo Mo Mo Mo Mo Mo Mo Mo Mo Mo Mo Mo Mo Mo Mo Mo Mo Mo Mo Mo Mo Mo Mo Mo Mo Mo Mo Mo Mo Mo Mo Mo Mo Mo Mo Mo Mo Mo Mo Mo Mo Mo Mo Mo Mo Mo Mo Mo Mo O", "lowest_form_A": [[-0.0, 12.56, 0.52], [2.23, 11.04, 0.55], [-0.0, 9.53, 0.97], [2.23, 8.12, 1.78], [-0.0, 11.94, 23.91], [-0.0, 6.87, 24.62], [2.23, 8.35, 24.92], [2.23, 5.87, 0.52], [4.46, 4.36, 0.55], [2.23, 2.85, 0.97], [4.46, 1.44, 1.78], [2.23, 5.26, 23.91], [2.23, 0.19, 24.62], [4.46, 1.66, 24.92], [4.46, 12.56, 0.52], [6.68, 11.04, 0.55], [4.46, 9.53, 0.97], [6.68, 8.12, 1.78], [4.46, 11.94, 23.91], [4.46, 6.87, 24.62], [6.68, 8.35, 24.92], [2.23, 13.3, 2.27], [-0.0, 11.73, 2.84], [2.23, 10.29, 3.25], [0.0, 8.8, 3.8], [2.23, 7.34, 4.36], [2.23, 12.52, 4.87], [0.0, 11.02, 5.38], [2.23, 9.54, 5.91], [-0.0, 8.06, 6.43], [0.0, 13.25, 6.96], [2.23, 11.77, 7.49], [-0.0, 10.27, 8.0], [2.23, 8.8, 8.52], [0.0, 7.29, 9.07], [0.0, 12.51, 9.58], [2.2, 11.04, 10.17], [0.03, 9.49, 10.6], [2.22, 8.13, 11.05], [2.19, 13.13, 11.79], [-0.1, 11.61, 12.09], [2.25, 7.47, 13.38], [0.0, 8.96, 13.42], [2.22, 10.52, 13.81], [0.04, 11.93, 14.68], [-0.0, 6.75, 15.15], [2.23, 8.31, 15.7], [0.02, 9.75, 16.13], [2.23, 11.23, 16.68], [-0.0, 12.71, 17.24], [-0.0, 7.53, 17.75], [2.23, 9.02, 18.26], [-0.0, 10.5, 18.79], [2.23, 11.99, 19.31], [2.23, 6.8, 19.84], [-0.0, 8.28, 20.36], [2.23, 9.78, 20.88], [0.0, 11.25, 21.4], [2.23, 12.75, 21.94], [2.23, 7.54, 22.45], [0.0, 9.03, 23.02], [2.23, 10.51, 23.5], [4.46, 6.61, 2.27], [2.23, 5.05, 2.84], [4.46, 3.6, 3.24], [2.23, 2.12, 3.8], [4.46, 0.65, 4.36], [4.46, 5.83, 4.87], [2.23, 4.34, 5.38], [4.46, 2.85, 5.91], [2.23, 1.37, 6.43], [2.23, 6.57, 6.96], [4.46, 5.08, 7.48], [2.23, 3.59, 8.0], [4.46, 2.11, 8.52], [2.22, 0.6, 9.07], [2.22, 5.82, 9.58], [4.46, 4.3, 10.09], [2.2, 2.8, 10.6], [4.46, 1.41, 11.03], [4.46, 6.74, 11.66], [2.33, 4.92, 12.09], [4.46, 0.79, 13.37], [2.22, 2.28, 13.42], [4.45, 3.82, 14.02], [2.19, 5.24, 14.68], [2.23, 0.06, 15.15], [4.46, 1.62, 15.71], [2.21, 3.07, 16.13], [4.46, 4.55, 16.67], [2.22, 6.03, 17.24], [2.23, 0.84, 17.75], [4.45, 2.34, 18.26], [2.23, 3.82, 18.79], [4.45, 5.3, 19.31], [4.46, 0.11, 19.84], [2.23, 1.6, 20.36], [4.45, 3.09, 20.88], [2.23, 4.57, 21.4], [4.46, 6.07, 21.94], [4.45, 0.86, 22.45], [2.23, 2.34, 23.02], [4.46, 3.83, 23.5], [6.68, 13.3, 2.27], [4.46, 11.73, 2.84], [6.68, 10.29, 3.25], [4.46, 8.8, 3.8], [6.68, 7.34, 4.36], [6.68, 12.52, 4.87], [4.46, 11.03, 5.38], [6.68, 9.54, 5.91], [4.46, 8.07, 6.42], [4.46, 13.24, 6.97], [6.69, 11.77, 7.49], [4.46, 10.28, 8.01], [6.68, 8.8, 8.52], [4.46, 7.3, 9.05], [4.46, 12.52, 9.59], [6.71, 11.04, 10.17], [4.46, 9.6, 10.61], [6.69, 8.13, 11.04], [6.72, 13.13, 11.79], [4.46, 11.72, 12.08], [6.66, 7.47, 13.38], [4.45, 9.02, 13.41], [6.68, 10.52, 13.81], [4.46, 11.91, 14.66], [4.46, 6.76, 15.14], [6.68, 8.31, 15.7], [4.46, 9.76, 16.12], [6.68, 11.23, 16.68], [4.46, 12.71, 17.24], [4.45, 7.52, 17.74], [6.68, 9.02, 18.26], [4.46, 10.5, 18.79], [6.68, 11.99, 19.31], [6.68, 6.8, 19.84], [4.46, 8.28, 20.37], [6.68, 9.78, 20.88], [4.45, 11.25, 21.4], [6.68, 12.75, 21.94], [6.68, 7.54, 22.45], [4.46, 9.03, 23.02], [6.68, 10.51, 23.5], [4.46, 4.75, 12.14]], "top_of_the_easiest_route_A": [[0.0, 12.56, 0.52], [2.23, 11.04, 0.55], [0.0, 9.53, 0.97], [2.23, 8.12, 1.78], [0.0, 11.94, 23.91], [0.0, 6.87, 24.62], [2.23, 8.35, 24.92], [2.23, 5.87, 0.52], [4.46, 4.36, 0.55], [2.23, 2.85, 0.97], [4.46, 1.44, 1.78], [2.23, 5.26, 23.91], [2.23, 0.19, 24.62], [4.46, 1.66, 24.92], [4.46, 12.56, 0.52], [6.68, 11.04, 0.55], [4.46, 9.53, 0.97], [6.68, 8.12, 1.78], [4.46, 11.94, 23.91], [4.46, 6.87, 24.62], [6.68, 8.35, 24.92], [2.23, 13.3, 2.27], [-0.0, 11.73, 2.83], [2.22, 10.29, 3.24], [-0.0, 8.8, 3.8], [2.22, 7.34, 4.36], [2.22, 12.52, 4.87], [-0.0, 11.02, 5.38], [2.22, 9.54, 5.91], [-0.01, 8.06, 6.43], [-0.02, 13.24, 6.96], [2.22, 11.76, 7.48], [-0.01, 10.28, 8.0], [2.22, 8.81, 8.53], [-0.01, 7.3, 9.06], [0.01, 12.49, 9.59], [2.22, 11.05, 10.19], [-0.04, 9.5, 10.6], [2.22, 8.13, 11.05], [2.26, 12.8, 12.4], [-0.06, 11.58, 12.09], [2.24, 7.46, 13.39], [0.01, 8.99, 13.42], [2.24, 10.47, 13.92], [0.03, 11.92, 14.66], [0.01, 6.74, 15.14], [2.24, 8.3, 15.71], [0.01, 9.75, 16.13], [2.24, 11.23, 16.7], [0.01, 12.71, 17.24], [0.0, 7.53, 17.75], [2.23, 9.02, 18.26], [0.0, 10.5, 18.8], [2.23, 11.99, 19.32], [2.23, 6.8, 19.85], [0.01, 8.28, 20.37], [2.23, 9.78, 20.88], [0.0, 11.25, 21.4], [2.23, 12.75, 21.95], [2.23, 7.54, 22.46], [0.0, 9.03, 23.02], [2.23, 10.51, 23.5], [4.46, 6.61, 2.27], [2.22, 5.05, 2.83], [4.45, 3.6, 3.24], [2.22, 2.12, 3.79], [4.45, 0.65, 4.36], [4.45, 5.83, 4.86], [2.22, 4.34, 5.37], [4.45, 2.85, 5.91], [2.22, 1.37, 6.43], [2.22, 6.57, 6.95], [4.45, 5.09, 7.48], [2.22, 3.61, 7.97], [4.44, 2.12, 8.51], [2.22, 0.58, 8.98], [2.22, 5.87, 9.56], [4.45, 4.35, 10.12], [2.23, 3.01, 10.54], [4.44, 1.4, 11.02], [4.46, 6.49, 11.72], [2.22, 5.08, 12.06], [4.52, 0.79, 13.39], [2.25, 2.37, 13.44], [4.44, 3.81, 13.9], [2.24, 5.22, 14.68], [2.24, 0.08, 15.18], [4.46, 1.63, 15.71], [2.24, 3.07, 16.17], [4.47, 4.56, 16.68], [2.24, 6.03, 17.24], [2.24, 0.85, 17.76], [4.46, 2.34, 18.27], [2.23, 3.82, 18.79], [4.46, 5.31, 19.31], [4.46, 0.11, 19.85], [2.23, 1.6, 20.37], [4.46, 3.09, 20.88], [2.23, 4.57, 21.4], [4.46, 6.07, 21.94], [4.46, 0.86, 22.46], [2.23, 2.34, 23.02], [4.46, 3.83, 23.5], [6.68, 13.3, 2.27], [4.45, 11.73, 2.83], [6.68, 10.28, 3.24], [4.45, 8.8, 3.8], [6.68, 7.34, 4.36], [6.68, 12.52, 4.86], [4.45, 11.02, 5.38], [6.68, 9.54, 5.91], [4.45, 8.06, 6.43], [4.46, 13.25, 6.96], [6.67, 11.77, 7.49], [4.45, 10.28, 8.0], [6.68, 8.8, 8.51], [4.45, 7.3, 9.06], [4.42, 12.5, 9.6], [6.68, 11.02, 10.12], [4.46, 9.5, 10.6], [6.67, 8.07, 11.01], [6.68, 13.18, 11.72], [4.52, 11.58, 12.09], [6.64, 7.46, 13.4], [4.47, 8.99, 13.42], [6.71, 10.5, 13.91], [4.45, 11.92, 14.66], [4.48, 6.75, 15.14], [6.7, 8.32, 15.71], [4.46, 9.75, 16.13], [6.69, 11.24, 16.68], [4.46, 12.71, 17.24], [4.47, 7.53, 17.75], [6.69, 9.02, 18.27], [4.46, 10.51, 18.8], [6.69, 11.99, 19.31], [6.69, 6.8, 19.85], [4.46, 8.28, 20.37], [6.69, 9.78, 20.88], [4.46, 11.25, 21.4], [6.69, 12.75, 21.94], [6.68, 7.54, 22.46], [4.46, 9.03, 23.02], [6.68, 10.51, 23.5], [2.08, 1.32, 11.63]]}, "notes_on_the_results": {"doubts": ["For O as an interstitial, in the perfect crystal: its path is nearly flat, and in r²SCAN, PBEsol and RPBE the point that the search took for its top lies under its lowest form, so the energies count from that point, and the barrier is the size of their difference."]}, "run_times": ["search for forms and paths on the learned potential PET-MAD, 18 runs (128 to 145 atoms): 3 to 2,257 s each on 8 vCPUs (AMD EPYC, Intel Xeon).", "search for forms and paths on the learned potential PET-MAD (145 atoms): 5,531 s on 16 vCPUs (AMD EPYC).", "r²SCAN relaxations of forms, paths and saddles in the DFT code, 45 runs (144 to 145 atoms): 119 to 5,548 s each on 16 vCPUs (AMD EPYC, Intel Xeon).", "r²SCAN single point, with a search for lower electronic states, in the DFT code, 18 runs (128 to 145 atoms): 33 to 73 s each on one H100.", "PBEsol stresses of the perfect crystal, for its lattice, in the DFT code (1 atoms): 5 s on 16 vCPUs (AMD EPYC).", "PBEsol single point, with a search for lower electronic states, in the DFT code, 8 runs (129 to 145 atoms): 28 to 43 s each on one H100.", "RPBE stresses of the perfect crystal, for its lattice, in the DFT code (1 atoms): 4 s on 16 vCPUs (AMD EPYC).", "RPBE single point, with a search for lower electronic states, in the DFT code, 7 runs (129 to 145 atoms): 20 to 41 s each on one H100.", "r²SCAN single point, with a search for lower electronic states, in the DFT code, 2 runs (128 to 144 atoms): 411 to 1,774 s each on 16 vCPUs (Intel Xeon).", "PBEsol single point, with a search for lower electronic states, in the DFT code, 3 runs (128 to 144 atoms): 219 to 672 s each on 16 vCPUs (AMD EPYC, Intel Xeon).", "RPBE single point, with a search for lower electronic states, in the DFT code, 4 runs (128 to 144 atoms): 174 to 640 s each on 16 vCPUs (AMD EPYC, Intel Xeon).", "r²SCAN relaxations of forms, paths and saddles in the DFT code, 4 runs (128 to 129 atoms): 801 to 2,592 s each on 8 vCPUs (AMD EPYC 9755, Intel Xeon)."]}